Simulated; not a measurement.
{"formula": "CsKTiSe3", "space_group": "C2/m", "property": "Bader charges", "method": {"name": "r²SCAN+rVV10, with Bader's analysis of the density", "program": "our DFT code", "known_error": "In our tests on over 100 crystals, our DFT code's and VASP's mean charges of an element differed by 0.01 e in the median, and by about 0.3 e at most, in perchlorates, where our DFT code's match a calculation with all the electrons."}, "notes": ["A Bader charge is not an oxidation state: in a salt it's usually smaller, and in an alloy it also counts how the atoms share the space.", "Our own script averages the atoms' charges, and gives any maximum of the density on a bond between two like atoms of a non-metal or metalloid to those atoms.", "The remaining notes are on the crystal's structure and ground state.", "The gap in r²SCAN+rVV10 is typically 20 to 30% too narrow, by our tests."], "structure": {"cell": {"a": 13.989, "b": 7.189, "c": 10.174, "beta": 126.28}, "sites": [["Cs", "4i", 0.1943, 0, 0.8241], ["K", "4i", 0.4167, 0, 0.6408], ["Ti", "4i", 0.123, 0, 0.1884], ["Se", "4g", 0, 0.2535, 0], ["Se", "4i", 0.1249, 0, 0.418], ["Se", "4i", 0.3133, 0, 0.254]], "relaxed_in": "r²SCAN+rVV10", "starting_structure": "a guess, made by putting other elements into another crystal's structure, and relaxing or resizing it with learned potentials"}, "values": {"mean_charges_e": {"Cs": 0.8, "K": 0.83, "Ti": 1.67, "Se": -1.1}, "mean_basin_volumes_Å3": {"Cs": 39.5, "K": 22.9, "Ti": 11.2, "Se": 44.2}}, "ground_state": {"method": "r²SCAN+rVV10", "program": "our DFT code", "energy_above_hull_meV_per_atom": 14, "magnetic_order": "none"}, "run_times": {"this_property": ["Our DFT code, r²SCAN+rVV10 single point with Bader charges (12 atoms, 108 k-points): 17 s on 16 vCPUs (AMD EPYC)."]}}